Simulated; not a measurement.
{"formula": "Mg3Au4", "space_group": "I4/mmm", "property": "orbital make-up of the electronic states", "method": {"name": "r²SCAN, with Löwdin's projections of the states", "program": "our DFT code", "known_error": "In our tests on 61 crystals, our DFT code and VASP agreed within 0.05 eV on a centre and 1 point on a share nine times in ten, but another choice of orbitals often changes a share by 10 to 60% of itself, and typically moves a centre by 0.1 eV, or by 0.3 for an early metal's d and 0.7 for a metal's p."}, "notes": ["Our DFT code projects the states on free atoms' orbitals, made orthogonal by Löwdin's method, and our own script averages over energy, so counts and shares are approximate.", "A shell's centre is the mean energy of the middle 80% of its filled states, over all its element's atoms, and its marks are the means around their 10% and 90% points. Its count includes its share of the bonds, so a formally empty shell has one too.", "Energies are from the Fermi level, and states are counted down to −12 eV. A shell may have gaps between its marks, so its centre is a mean and needn't be a level. Weight in a distant band can pull a mark far out, and the centre too.", "Densities of states are of both spins, and are converged to about 5%, except beside narrow peaks and in dips. Those at the Fermi level are averaged over about 0.1 eV, so beside a steep edge they take in its tail.", "These states are calculated without spin–orbit coupling, which would split Au 5d."], "caution": "Some of these results are doubtful; see the notes after them.", "values": {"filled_shells": {"Au 5d": {"electrons_per_atom": 9.8, "centre_eV": -4.87, "lower_mark_eV": -6.2, "upper_mark_eV": -3.4}}, "states_at_the_fermi_level_per_eV_per_atom": 0.27, "mean_states_per_eV_per_atom_in_ranges_from_the_fermi_level": {"−1.5 to 0 eV": 0.27, "−0.3 to 0 eV": 0.27, "0 to 0.3 eV": 0.26, "0 to 1.5 eV": 0.25}, "shares_at_the_fermi_level_percent": {"Au 5d": 10, "the rest": 90}, "states_at_the_fermi_level_per_eV_per_atom_of_its_element": {"Au 5d": 0.047}}, "structure": {"cell": {"a": 3.38, "c": 21.446}, "sites": [["Mg", "2a", 0, 0, 0], ["Mg", "4e", 0, 0, 0.1461], ["Au", "4e", 0, 0, 0.2888], ["Au", "4e", 0, 0, 0.4283]], "relaxed_in": "r²SCAN", "starting_structure": "a guess, made by putting other elements into another crystal's structure, and relaxing or resizing it with learned potentials"}, "ground_state": {"method": "r²SCAN", "program": "our DFT code", "energy_above_hull_meV_per_atom": 8, "magnetic_order": "none"}, "notes_on_the_results": {"notes": ["Within 1.5 eV of the Fermi level the density of states, per eV and atom and averaged over about 0.1 eV, is highest (0.29) at −0.65 eV. Within 1.5 eV of the Fermi level it is lowest (0.23) at +0.70 eV.", "The rest of the states lies in shells that aren't named, such as most elements' outer s, or in no orbital, as between the atoms. At the Fermi level it is so large that the named shells are a poor description. Most metals' empty p shells aren't projected on, so their neighbours' counts and shares take in part of that weight."]}, "run_times": {"this_property": ["Our DFT code, r²SCAN single point with density of states (7 atoms, 11×11×11 k-mesh, 20×20×20 k-mesh for the density of states): 22 s on 16 vCPUs (AMD EPYC)."]}}